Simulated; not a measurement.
{"material": "P-62m Pt₂Ge(10-10) on I-42d CuPN₂(110)", "family": "metals on semiconductors and insulators", "design": {"substrate": "CuPN2", "film": "Pt2Ge", "fit": 1}, "method": "One abrupt interface between two stoichiometric slabs in vacuum, at 0 K, with the film strained to the substrate. Indices are on the axes of each space group's standard setting. Each crystal was relaxed beforehand in r²SCAN+rVV10 in VASP. The learned potential PET-MAD ranked its faces and endings, and with D3 chose the arrangement, and but for magnetic metals and some other magnets set the film's thinning and inner displacements and each slab's far face, which DFT holds as they are. r²SCAN+rVV10 in our DFT code (PAW, 480 eV, dipole correction) relaxed up to 6 Å on each side of the interface, and the same atoms of each slab alone, for up to three pairs of endings. The values are those of the pair with the highest work of separation less the cost of its two cuts, which is the potential's less what the bare slabs gain in DFT. Band edges are those of the unstrained bulk crystals in HSE06, plus any spin–orbit shift from r²SCAN in VASP, lined up by the atoms' potentials in each slab's middle, and followed to the interface along any field there.", "check_against_measurements": {"summary": "The barriers were compared with published measurements on 249 pairs, whatever face was measured and with a pair's two barriers related by its measured gap, and were 0.45 eV off for electrons and 0.53 for holes (root mean square), with the largest misses on wide gaps. Their differences between two substrates under one metal beat predicting none, though for electrons only narrowly without the gaps of over 5 eV, but those between two metals on one substrate didn't: they were 0.44 eV off against 0.38, though 70% of those measured at 0.2 eV or more had the right sign. The works were compared with those of 62 pairs, mostly from liquid drops on ceramics or glass and then raised by 28% (the median by which the solid metals' calculated surface energies exceed their liquids' measured surface tensions), and were 0.76 J/m² too high on average, most of all on nitrides, SiC and diamond, and their differences were worse than predicting none (1.04 against 0.54 J/m²). The dipole is unchecked. Where two metals' barriers were calculated to differ by 0.65 eV or more, the measured difference was typically a third of that, so a ranking of metals is the calculation's, and may not hold in real contacts. The 25 electron barriers that were calculated at 0.6 eV or less, with 1.5 eV or more for holes, were 0.5 eV too low on average. About a fifth of the library was added after this comparison: most of its magnets, ordered alloys and semimetals, every crystal of over 24 atoms, and those with Pr, Nd or a noble gas. Eleven electron barriers with those metals, seven of them Cr's, were then 0.77 eV off, or 0.43 without Cr on BN, which was 2.2 eV too low. Three more were stopped unfinished.", "properties": {"electron barrier": {"bar": "missed, with an error in a change of substrate of 0.63 eV, against a bar of 0.40 and 1.31 for predicting no change", "least_change_taken_as_resolved": "0.65 eV"}, "hole barrier": {"bar": "missed, with an error in a change of substrate of 0.80 eV, against a bar of 0.40 and 1.71 for predicting no change", "least_change_taken_as_resolved": "0.8 eV"}}, "failed": {"a barrier's change between two metals on one substrate": "an error of 0.44 eV, against a bar of 0.40 and 0.38 for predicting no change", "work of separation": "an error in a change of 1.04 J/m², against a bar of 0.45 and 0.54 for predicting no change"}}, "warnings": ["Nothing tests whether the two crystals would react, or whether this interface could be grown. Other faces, endings or oxygen contents can give very different values."], "caution": "Some of these results are doubtful; see the notes after them.", "substrate": {"formula": "CuPN2", "space_group": "I-42d", "lattice_lengths_A": [4.45, 4.45, 7.667], "face": "(110)", "cells_in_the_ending": 1, "outer_planes_before_relaxing": "CuPN, N at 0.5 Å, CuPN at 1.8 Å, N at 2.1 Å", "hse06_gap_eV": 3.29, "r2scan_rvv10_gap_without_spin_orbit_coupling_eV": 2.12, "spin_orbit_coupling_included": true, "bare_ionisation_energy_eV": 6.5, "bare_electron_affinity_eV": 3.21}, "film": {"formula": "Pt2Ge", "space_group": "P-62m", "lattice_lengths_A": [6.712, 6.712, 3.548], "face": "(10-10)", "cells_in_the_ending": 1, "outer_planes_before_relaxing": "PtGe, Pt at 0.6 Å, Pt₂Ge at 2.2 Å", "note": "The lattice lengths are the unstrained crystal's, and the bare levels the strained film's.", "bare_work_function_eV": 5.08}, "fit": "4 cells of Pt₂Ge(10-10) on 4 of CuPN₂(110), with [1-213] along [001], in 96.5 Å² and 264 atoms; the film is strained by +4.6% and −3.1% in the plane and −0.5% along its normal", "values": {"electron_barrier_eV": 2.12, "hole_barrier_eV": 1.17, "work_of_separation_J_per_m2": 2.08, "shortest_distance_across_A": 1.91, "interface_dipole_eV": -0.25}, "standard_errors": {}, "definitions": {"electron_barrier_eV": "The substrate's conduction edge less the Fermi level.", "hole_barrier_eV": "The Fermi level less the substrate's valence edge.", "work_of_separation_J_per_m2": "The energy to part the interface into two relaxed slabs, with the film still strained.", "shortest_distance_across_A": "The shortest distance between an atom of the substrate and one of the film.", "interface_dipole_eV": "How far joining raises the film's levels against the substrate's, from where a common vacuum level puts them."}, "search": ["the learned potential PET-MAD, with D3's dispersion, relaxed 32 placings, and has a work of separation of 2.09 J/m² for this one", "CuPN₂ ends, before relaxing and in one cell of its face, in CuPN, N at 0.5 Å, CuPN at 1.8 Å, N at 2.1 Å", "Pt₂Ge ends, before relaxing and in one cell of its face, in PtGe, Pt at 0.6 Å, Pt₂Ge at 2.2 Å"], "other_endings": [], "bonding": "shortest distance across 1.91 Å (Ge–N, the film's atom first); contacts within 1.17 times their covalent radii and 0.7 Å of both atoms' shortest: Ge–N 1.0 per nm² at 1.91 Å, Pt–N 4.1 per nm² at 2.08–2.37 Å, Pt–P 4.1 per nm² at 2.26–2.78 Å, Ge–Cu 2.1 per nm² at 2.36–2.65 Å, Ge–P 1.0 per nm² at 2.44 Å, Pt–Cu 8.3 per nm² at 2.56–2.81 Å", "structure": {"cell_A": [[-5.926, 4.864, 0.0], [-7.986, -9.729, 0.0], [0.0, 0.0, 43.2]], "symbols": "N Cu P N N Cu P N N Cu P N N Cu P N N Cu P N N Cu P N N Cu P N N Cu P N N Cu P N N Cu P N N Cu P N N Cu P N N Cu P N N Cu P N N Cu P N N Cu P N N Cu P N N Cu P N N Cu P N N Cu P N N Cu P N N Cu P N N Cu P N N Cu P N N Cu P N N Cu P N N Cu P N N Cu P N N Cu P N N Cu P N N Cu P N N Cu P N N Cu P N N Cu P N N Cu P N N Cu P N N Cu P N N Cu P N N Cu P N N Cu P N N Cu P N N Cu P N N Cu P N N Cu P N N Cu P N N Cu P N N Cu P N N Cu P N Pt Ge Pt Pt Pt Ge Pt Ge Pt Pt Ge Pt Pt Pt Ge Pt Ge Pt Pt Ge Pt Pt Pt Ge Pt Ge Pt Pt Ge Pt Pt Pt Ge Pt Ge Pt Pt Ge Pt Pt Pt Ge Pt Ge Pt Pt Ge Pt Pt Pt Ge Pt Ge Pt Pt Ge Pt Pt Pt Ge Pt Ge Pt Pt Ge Pt Pt Pt Ge Pt Ge Pt", "substrate_atoms": 192, "positions_from_the_learned_potential_A": [[-7.77, -1.62, 6.72], [-9.18, -2.79, 7.01], [-7.36, -0.41, 7.58], [-4.94, -4.52, 7.49], [-7.41, -4.36, 8.52], [-6.92, -2.36, 8.52], [-4.0, -4.87, 8.79], [-5.05, -1.62, 9.06], [-4.58, -4.05, 10.11], [-7.44, -0.02, 10.34], [-9.43, -2.43, 10.35], [-7.85, -2.04, 10.59], [-5.38, -2.02, 11.67], [-9.92, -0.0, 11.91], [-6.96, -2.43, 11.91], [-7.04, -4.05, 12.17], [-7.53, -1.62, 13.21], [-9.44, -2.43, 13.48], [-7.44, -0.0, 13.48], [-4.9, -4.46, 13.75], [-7.38, -4.46, 14.79], [-6.96, -2.43, 15.05], [-9.92, -0.0, 15.05], [-5.05, -1.62, 15.32], [-4.56, -4.05, 16.36], [-7.44, -0.0, 16.63], [-9.44, -2.43, 16.63], [-7.87, -2.03, 16.89], [-5.39, -2.03, 17.93], [-9.92, -0.0, 18.2], [-6.96, -2.43, 18.2], [-7.04, -4.05, 18.47], [-7.53, -1.62, 19.51], [-9.43, -2.43, 19.77], [-7.44, 0.0, 19.78], [-4.89, -4.46, 20.02], [-7.35, -4.45, 21.1], [-6.98, -2.43, 21.38], [-9.89, -0.0, 21.34], [-5.08, -1.63, 21.54], [-4.56, -4.07, 22.64], [-7.3, 0.02, 23.4], [-9.41, -2.43, 22.92], [-7.86, -1.97, 23.21], [-5.37, -2.09, 24.17], [-8.96, -5.04, 24.61], [-6.93, -2.47, 24.54], [-7.21, -4.05, 24.83], [-2.81, -1.62, 6.72], [-4.22, -2.79, 7.01], [-2.4, -0.41, 7.58], [-5.91, 0.34, 7.49], [-8.37, 0.5, 8.52], [-1.96, -2.36, 8.52], [-4.97, -0.01, 8.79], [-6.02, 3.24, 9.06], [-5.55, 0.81, 10.11], [-2.48, -0.02, 10.34], [-4.47, -2.43, 10.35], [-2.89, -2.04, 10.59], [-6.34, 2.84, 11.67], [-4.96, -0.0, 11.91], [-7.92, 2.43, 11.91], [-8.01, 0.81, 12.17], [-2.57, -1.62, 13.21], [-4.48, -2.43, 13.48], [-2.48, -0.0, 13.48], [-5.87, 0.4, 13.75], [-8.35, 0.4, 14.79], [-7.92, 2.43, 15.05], [-4.96, -0.0, 15.05], [-6.01, 3.25, 15.32], [-5.53, 0.81, 16.36], [-2.48, -0.0, 16.63], [-4.48, -2.43, 16.63], [-2.91, -2.03, 16.89], [-6.35, 2.83, 17.93], [-4.96, -0.0, 18.2], [-7.92, 2.43, 18.2], [-8.01, 0.81, 18.47], [-2.57, -1.62, 19.51], [-4.47, -2.44, 19.76], [-2.47, 0.0, 19.77], [-5.87, 0.41, 19.99], [-8.33, 0.41, 21.08], [-7.9, 2.42, 21.32], [-4.98, -0.0, 21.32], [-5.98, 3.23, 21.52], [-5.58, 0.79, 22.61], [-2.46, 0.06, 22.79], [-4.48, -2.43, 22.86], [-2.92, -1.91, 23.04], [-6.34, 2.9, 24.09], [-9.72, -0.07, 24.52], [-2.0, -2.24, 24.4], [-8.22, 1.1, 24.8], [-11.76, -6.48, 6.72], [-5.19, 2.08, 7.01], [-11.35, -5.27, 7.58], [-0.95, 0.34, 7.49], [-3.41, 0.5, 8.52], [-10.91, -7.23, 8.52], [-0.01, -0.01, 8.79], [-9.05, -6.49, 9.06], [-8.58, -8.92, 10.11], [-11.44, -4.88, 10.34], [-5.44, 2.44, 10.35], [-3.86, 2.83, 10.59], [-9.37, -6.89, 11.67], [-13.91, -4.86, 11.91], [-10.95, -7.3, 11.91], [-3.05, 0.81, 12.17], [-11.52, -6.48, 13.21], [-5.44, 2.43, 13.48], [-11.43, -4.86, 13.48], [-0.91, 0.4, 13.75], [-3.39, 0.4, 14.79], [-10.95, -7.3, 15.05], [-13.91, -4.86, 15.05], [-9.04, -6.48, 15.32], [-8.56, -8.91, 16.36], [-11.43, -4.86, 16.63], [-5.44, 2.43, 16.63], [-3.87, 2.83, 16.89], [-9.38, -6.89, 17.93], [-13.91, -4.86, 18.2], [-10.95, -7.3, 18.2], [-3.05, 0.81, 18.47], [-11.52, -6.48, 19.51], [-5.44, 2.43, 19.74], [-11.41, -4.86, 19.78], [-0.9, 0.42, 20.01], [-3.41, 0.43, 21.04], [-10.94, -7.27, 21.38], [-13.9, -4.86, 21.34], [-9.03, -6.49, 21.6], [-8.55, -8.94, 22.63], [-11.4, -4.96, 22.88], [-5.43, 2.41, 22.86], [-3.87, 2.81, 23.18], [-9.44, -6.96, 24.21], [-4.69, -0.35, 24.79], [-3.0, 2.24, 24.54], [-3.07, 0.63, 24.55], [-6.8, -6.48, 6.72], [-8.22, -7.65, 7.01], [-6.39, -5.27, 7.58], [-9.9, -4.52, 7.49], [-12.37, -4.36, 8.52], [-5.95, -7.23, 8.52], [-8.96, -4.87, 8.79], [-10.01, -1.62, 9.06], [-9.54, -4.05, 10.11], [-6.48, -4.88, 10.34], [-8.47, -7.29, 10.35], [-6.89, -6.9, 10.59], [-10.34, -2.02, 11.67], [-8.95, -4.86, 11.91], [-11.92, -2.43, 11.91], [-12.0, -4.05, 12.17], [-6.56, -6.48, 13.21], [-8.47, -7.3, 13.48], [-6.47, -4.86, 13.48], [-9.86, -4.46, 13.75], [-12.34, -4.46, 14.79], [-11.92, -2.43, 15.05], [-8.95, -4.86, 15.05], [-10.01, -1.62, 15.32], [-9.52, -4.05, 16.36], [-6.47, -4.86, 16.63], [-8.47, -7.3, 16.63], [-6.9, -6.89, 16.89], [-10.35, -2.03, 17.93], [-8.95, -4.86, 18.2], [-11.92, -2.43, 18.2], [-12.0, -4.05, 18.47], [-6.56, -6.48, 19.51], [-8.47, -7.28, 19.79], [-6.46, -4.86, 19.79], [-9.84, -4.45, 20.03], [-12.32, -4.44, 21.08], [-5.99, -7.28, 21.4], [-8.93, -4.87, 21.36], [-10.0, -1.63, 21.59], [-9.51, -4.06, 22.67], [-6.43, -4.88, 23.16], [-8.5, -7.33, 22.94], [-6.92, -6.87, 23.22], [-10.34, -2.0, 24.22], [-5.63, 4.54, 25.06], [-11.92, -2.57, 24.5], [-11.97, -4.19, 24.59], [-4.85, 3.95, 36.43], [-3.4, 1.85, 36.48], [-8.91, -8.38, 36.1], [-2.98, -0.1, 34.8], [-12.38, -3.98, 34.3], [-0.54, -0.6, 34.51], [-9.25, -8.35, 32.92], [-10.81, -3.42, 32.57], [-5.33, 4.12, 32.18], [-2.32, -0.24, 30.87], [-8.21, -8.62, 30.65], [-11.6, -4.11, 30.37], [-5.37, 4.22, 28.77], [-1.96, 1.33, 28.64], [-10.88, -5.89, 28.67], [-10.84, -4.39, 26.36], [-8.19, -8.72, 26.97], [-2.14, -0.62, 26.05], [-6.39, -7.0, 36.43], [-10.87, -4.23, 36.48], [-8.39, -4.73, 36.1], [-10.45, -6.18, 34.8], [-5.94, -5.2, 34.3], [-8.01, -6.68, 34.51], [-8.73, -4.7, 32.92], [-4.37, -4.64, 32.57], [-6.88, -6.82, 32.18], [-9.72, -6.34, 30.83], [-7.77, -4.64, 30.54], [-5.33, -5.19, 30.36], [-7.36, -6.8, 29.26], [-9.13, -4.0, 28.45], [-10.82, -2.23, 28.76], [-6.38, -6.97, 26.68], [-7.2, -4.69, 26.63], [-9.04, -6.35, 26.97], [-5.88, -3.35, 36.43], [-10.35, -0.58, 36.48], [-7.88, -1.09, 36.1], [-9.93, -2.53, 34.8], [-5.43, -1.55, 34.3], [-7.5, -3.03, 34.51], [-8.22, -1.05, 32.92], [-3.85, -0.99, 32.57], [-6.36, -3.17, 32.18], [-9.25, -2.62, 30.9], [-7.05, -1.17, 30.7], [-4.71, -1.77, 30.34], [-6.46, -3.18, 28.39], [-8.55, -1.03, 28.81], [-4.07, -3.74, 28.66], [-4.37, -1.85, 27.02], [-7.06, -1.43, 26.72], [-9.59, -1.89, 26.46], [-5.36, 0.3, 36.43], [-3.91, -1.8, 36.48], [-7.36, 2.56, 36.1], [-3.49, -3.75, 34.8], [-4.91, 2.1, 34.3], [-6.98, 0.61, 34.51], [-7.7, 2.6, 32.92], [-3.34, 2.66, 32.57], [-5.85, 0.47, 32.18], [-8.67, 0.97, 30.81], [-6.61, 2.46, 30.66], [-4.25, 1.97, 30.34], [-5.63, 0.57, 26.99], [-2.14, -1.98, 28.73], [-4.03, 0.01, 28.72], [-3.88, 2.87, 26.56], [-6.35, 2.81, 27.01], [-8.47, 0.73, 26.82]], "relaxed_positions_A": [[-7.77, -1.62, 6.72], [-9.18, -2.79, 7.01], [-7.36, -0.41, 7.58], [-4.94, -4.52, 7.49], [-7.41, -4.36, 8.52], [-6.92, -2.36, 8.52], [-4.0, -4.87, 8.79], [-5.05, -1.62, 9.06], [-4.58, -4.05, 10.11], [-7.44, -0.02, 10.34], [-9.43, -2.43, 10.35], [-7.85, -2.04, 10.59], [-5.38, -2.02, 11.67], [-9.92, 0.0, 11.91], [-6.96, -2.43, 11.91], [-7.04, -4.05, 12.17], [-7.53, -1.62, 13.21], [-9.44, -2.43, 13.48], [-7.44, 0.0, 13.48], [-4.9, -4.46, 13.75], [-7.38, -4.46, 14.79], [-6.96, -2.43, 15.05], [-9.92, 0.0, 15.05], [-5.05, -1.62, 15.32], [-4.56, -4.05, 16.36], [-7.44, 0.0, 16.63], [-9.44, -2.43, 16.63], [-7.87, -2.03, 16.89], [-5.39, -2.03, 17.93], [-9.92, 0.0, 18.2], [-6.96, -2.43, 18.2], [-7.04, -4.05, 18.47], [-7.53, -1.62, 19.51], [-9.42, -2.44, 19.77], [-7.45, -0.0, 19.78], [-4.89, -4.47, 20.03], [-7.36, -4.47, 21.11], [-7.0, -2.46, 21.39], [-9.91, -0.02, 21.34], [-5.1, -1.65, 21.56], [-4.58, -4.09, 22.66], [-7.37, 0.02, 23.28], [-9.42, -2.45, 22.94], [-7.87, -1.98, 23.25], [-5.39, -2.11, 24.19], [-8.93, -5.06, 24.6], [-6.95, -2.45, 24.59], [-7.23, -4.04, 24.89], [-2.81, -1.62, 6.72], [-4.22, -2.79, 7.01], [-2.4, -0.41, 7.58], [-5.91, 0.34, 7.49], [-8.37, 0.5, 8.52], [-1.96, -2.36, 8.52], [-4.97, -0.01, 8.79], [-6.02, 3.24, 9.06], [-5.55, 0.81, 10.11], [-2.48, -0.02, 10.34], [-4.47, -2.43, 10.35], [-2.89, -2.04, 10.59], [-6.34, 2.84, 11.67], [-4.96, 0.0, 11.91], [-7.92, 2.43, 11.91], [-8.01, 0.81, 12.17], [-2.57, -1.62, 13.21], [-4.48, -2.43, 13.48], [-2.48, 0.0, 13.48], [-5.87, 0.4, 13.75], [-8.35, 0.4, 14.79], [-7.92, 2.43, 15.05], [-4.96, 0.0, 15.05], [-6.01, 3.25, 15.32], [-5.53, 0.81, 16.36], [-2.48, 0.0, 16.63], [-4.48, -2.43, 16.63], [-2.91, -2.03, 16.89], [-6.35, 2.83, 17.93], [-4.96, 0.0, 18.2], [-7.92, 2.43, 18.2], [-8.01, 0.81, 18.47], [-2.57, -1.62, 19.51], [-4.47, -2.45, 19.76], [-2.47, 0.0, 19.77], [-5.87, 0.4, 20.01], [-8.34, 0.4, 21.1], [-7.92, 2.42, 21.34], [-4.99, -0.02, 21.33], [-5.98, 3.23, 21.54], [-5.58, 0.77, 22.63], [-2.46, 0.06, 22.8], [-4.51, -2.46, 22.87], [-2.95, -1.94, 23.08], [-6.37, 2.88, 24.11], [-9.75, -0.09, 24.51], [-2.02, -2.28, 24.42], [-8.21, 1.03, 24.77], [-11.76, -6.48, 6.72], [-5.19, 2.08, 7.01], [-11.35, -5.27, 7.58], [-0.95, 0.34, 7.49], [-3.41, 0.5, 8.52], [-10.91, -7.23, 8.52], [-0.01, -0.01, 8.79], [-9.05, -6.49, 9.06], [-8.58, -8.92, 10.11], [-11.44, -4.88, 10.34], [-5.44, 2.44, 10.35], [-3.86, 2.83, 10.59], [-9.37, -6.89, 11.67], [-13.91, -4.86, 11.91], [-10.95, -7.3, 11.91], [-3.05, 0.81, 12.17], [-11.52, -6.48, 13.21], [-5.44, 2.43, 13.48], [-11.43, -4.86, 13.48], [-0.91, 0.4, 13.75], [-3.39, 0.4, 14.79], [-10.95, -7.3, 15.05], [-13.91, -4.86, 15.05], [-9.04, -6.48, 15.32], [-8.56, -8.91, 16.36], [-11.43, -4.86, 16.63], [-5.44, 2.43, 16.63], [-3.87, 2.83, 16.89], [-9.38, -6.89, 17.93], [-13.91, -4.86, 18.2], [-10.95, -7.3, 18.2], [-3.05, 0.81, 18.47], [-11.52, -6.48, 19.51], [-5.44, 2.43, 19.75], [-11.42, -4.86, 19.78], [-0.9, 0.41, 20.02], [-3.41, 0.41, 21.05], [-10.97, -7.27, 21.39], [-13.91, -4.87, 21.34], [-9.04, -6.5, 21.61], [-8.56, -8.94, 22.64], [-11.4, -4.99, 22.91], [-5.45, 2.4, 22.89], [-3.89, 2.78, 23.22], [-9.45, -6.95, 24.23], [-4.63, -0.37, 24.71], [-3.02, 2.25, 24.59], [-3.02, 0.61, 24.57], [-6.8, -6.48, 6.72], [-8.22, -7.65, 7.01], [-6.39, -5.27, 7.58], [-9.9, -4.52, 7.49], [-12.37, -4.36, 8.52], [-5.95, -7.23, 8.52], [-8.96, -4.87, 8.79], [-10.01, -1.62, 9.06], [-9.54, -4.05, 10.11], [-6.48, -4.88, 10.34], [-8.47, -7.29, 10.35], [-6.89, -6.9, 10.59], [-10.34, -2.02, 11.67], [-8.95, -4.86, 11.91], [-11.92, -2.43, 11.91], [-12.0, -4.05, 12.17], [-6.56, -6.48, 13.21], [-8.47, -7.3, 13.48], [-6.47, -4.86, 13.48], [-9.86, -4.46, 13.75], [-12.34, -4.46, 14.79], [-11.92, -2.43, 15.05], [-8.95, -4.86, 15.05], [-10.01, -1.62, 15.32], [-9.52, -4.05, 16.36], [-6.47, -4.86, 16.63], [-8.47, -7.3, 16.63], [-6.9, -6.89, 16.89], [-10.35, -2.03, 17.93], [-8.95, -4.86, 18.2], [-11.92, -2.43, 18.2], [-12.0, -4.05, 18.47], [-6.56, -6.48, 19.51], [-8.47, -7.29, 19.78], [-6.47, -4.86, 19.79], [-9.84, -4.46, 20.05], [-12.32, -4.45, 21.09], [-6.0, -7.3, 21.4], [-8.93, -4.88, 21.36], [-10.01, -1.65, 21.61], [-9.5, -4.08, 22.69], [-6.45, -4.88, 23.2], [-8.5, -7.34, 22.96], [-6.94, -6.87, 23.24], [-10.36, -2.02, 24.24], [-5.65, 4.53, 25.13], [-11.94, -2.58, 24.53], [-12.0, -4.21, 24.59], [-4.83, 4.02, 36.47], [-3.38, 1.92, 36.52], [-8.89, -8.31, 36.14], [-2.96, -0.03, 34.84], [-12.37, -3.91, 34.34], [-0.53, -0.53, 34.56], [-9.23, -8.28, 32.96], [-10.8, -3.35, 32.61], [-5.32, 4.19, 32.22], [-2.33, -0.14, 30.92], [-8.22, -8.55, 30.68], [-11.61, -4.08, 30.45], [-5.39, 4.25, 28.86], [-2.0, 1.44, 28.66], [-10.9, -5.82, 28.69], [-10.83, -4.34, 26.36], [-8.24, -8.72, 26.99], [-2.23, -0.66, 26.08], [-6.38, -6.93, 36.47], [-10.85, -4.16, 36.52], [-8.38, -4.66, 36.14], [-10.43, -6.11, 34.84], [-5.93, -5.13, 34.34], [-8.0, -6.61, 34.56], [-8.72, -4.63, 32.96], [-4.35, -4.57, 32.61], [-6.86, -6.75, 32.22], [-9.72, -6.24, 30.86], [-7.72, -4.56, 30.58], [-5.29, -5.17, 30.41], [-7.32, -6.75, 29.3], [-9.15, -3.98, 28.5], [-10.8, -2.18, 28.79], [-6.39, -6.95, 26.7], [-7.18, -4.65, 26.7], [-9.01, -6.3, 26.97], [-5.86, -3.28, 36.47], [-10.34, -0.51, 36.52], [-7.86, -1.01, 36.14], [-9.92, -2.46, 34.84], [-5.41, -1.48, 34.34], [-7.48, -2.96, 34.56], [-8.2, -0.98, 32.96], [-3.84, -0.92, 32.61], [-6.35, -3.1, 32.22], [-9.24, -2.57, 30.94], [-7.05, -1.09, 30.73], [-4.71, -1.71, 30.38], [-6.45, -3.15, 28.46], [-8.51, -1.01, 28.83], [-4.05, -3.72, 28.7], [-4.44, -1.86, 27.05], [-7.04, -1.34, 26.76], [-9.63, -1.84, 26.49], [-5.35, 0.37, 36.47], [-3.9, -1.73, 36.52], [-7.35, 2.64, 36.14], [-3.48, -3.68, 34.84], [-4.9, 2.17, 34.34], [-6.97, 0.69, 34.56], [-7.69, 2.67, 32.96], [-3.33, 2.73, 32.61], [-5.83, 0.55, 32.22], [-8.66, 1.05, 30.86], [-6.61, 2.54, 30.67], [-4.24, 1.99, 30.43], [-5.53, 0.64, 26.89], [-2.17, -1.87, 28.73], [-4.05, 0.07, 28.73], [-3.87, 2.93, 26.59], [-6.33, 2.85, 27.07], [-8.46, 0.79, 26.82]], "largest_force_eV_per_A": 0.055}, "notes_on_the_results": {"known_limit": "The crystals have begun to react or mix, which the values include, where atoms have lost at least half of their shortest bonds to their own crystal and are bonded to the other: 1 Pt of Pt₂Ge (from Ge to N). Against measurements of liquid metals on crystals with a gap, this method's works of separation did worse than predicting no change. They are those of ideal, clean faces, and can be many times the measured ones, above all on diamond, SiC and nitrides. Our DFT code often warns that a k-mesh, which is shifted off Γ, lacks the crystal's symmetry. For 107 bulk crystals with that warning, the HSE06 gaps were within 0.1 eV of VASP's. Its effect on the slabs is untested.", "warnings": ["The joined cell has rearranged, moving an atom of Pt in Pt₂Ge by 2.1 Å, and another search could end elsewhere.", "In the joined cell, through much of the slab of Pt₂Ge, some distances between neighbours have changed by about 0.6 Å beyond any strain, so it may no longer have the structure that is named."]}, "run_times": ["structure search with the learned potential PET-MAD and D3 (264 atoms): 909 s on 16 vCPUs (AMD EPYC).", "r²SCAN+rVV10 potentials and edges of a bulk crystal in our DFT code (8 atoms): 6 s on 16 vCPUs (AMD EPYC).", "HSE06 band edges of a bulk crystal in our DFT code (8 atoms): 8 s on 16 vCPUs (AMD EPYC).", "r²SCAN+rVV10 relaxation of a slab in our DFT code, 3 runs (72 to 264 atoms): 78 to 642 s each on 16 vCPUs (AMD EPYC).", "r²SCAN+rVV10 single point of a slab in our DFT code (264 atoms): 366 s on 60 vCPUs (AMD EPYC).", "r²SCAN+rVV10 single point of a slab in our DFT code, 2 runs (72 to 192 atoms): 130 to 281 s each on 16 vCPUs (AMD EPYC)."]}